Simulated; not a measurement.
{"formula": "K2Pd3ThS6", "space_group": "Fmmm", "property": "orbital make-up of the electronic states", "method": {"name": "r²SCAN+rVV10, with Löwdin's projections of the states", "program": "our DFT code", "known_error": "In our tests on 61 crystals, our DFT code and VASP agreed within 0.05 eV on a centre and 1 point on a share nine times in ten, but another choice of orbitals often changes a share by 10 to 60% of itself, and typically moves a centre by 0.1 eV, or by 0.3 for an early metal's d and 0.7 for a metal's p."}, "notes": ["Our DFT code projects the states on free atoms' orbitals, made orthogonal by Löwdin's method, and our own script averages over energy, so counts and shares are approximate.", "A shell's centre is the mean energy of the middle 80% of its filled states, over all its element's atoms, and its marks are the means around their 10% and 90% points. Its count includes its share of the bonds, so a formally empty shell has one too.", "Energies are from the valence-band top, and states are counted down to −12 eV, or −17 for K 3p, Th 6d and S 3p. A shell may have gaps between its marks, so its centre is a mean and needn't be a level. Weight in a distant band can pull a mark far out, and the centre too.", "The shares of the highest filled and the lowest empty state are means over any states that are degenerate with them. Those within 0.3 eV can differ, since a flatter band nearby can outweigh that state.", "In reality the 5f states of Th are much changed by spin–orbit coupling and by correlation, which are left out, so their figures are only a rough guide.", "The rest of the states lies in shells that aren't named, such as most elements' outer s, or in no orbital, as between the atoms. Most metals' empty p shells aren't projected on, so their neighbours' counts and shares take in part of that weight.", "The d shell of Th is wide enough to take in part of the neighbours' states, so its weight in the filled states can be too high.", "The f shell of Th is empty in the free atom, so its count is mixed in from other states, and its weight in the filled states depends much on the projection.", "r²SCAN puts the empty f levels of Th too low, so their share of the lowest empty states can be too high.", "These states are calculated without spin–orbit coupling, which would split Th 5f and Th 6d.", "The remaining notes are on the crystal's structure and ground state.", "The gap in r²SCAN+rVV10 is typically 20 to 30% too narrow, by our tests."], "structure": {"cell": {"a": 9.856, "b": 13.827, "c": 16.971}, "sites": [["K", "8f", 0.25, 0.25, 0.25], ["K", "8h", 0, 0.2053, 0], ["Pd", "8g", 0.3206, 0, 0], ["Pd", "16n", 0.1585, 0, 0.1548], ["Th", "8i", 0, 0, 0.3311], ["S", "16m", 0, 0.118, 0.195], ["S", "32p", 0.1974, 0.1178, 0.401]], "relaxed_in": "r²SCAN+rVV10", "starting_structure": "a guess, made by putting other elements into another crystal's structure, and relaxing or resizing it with learned potentials"}, "values": {"filled_shells": {"K 3p": {"electrons_per_atom": 6.0, "centre_eV": -13.36, "lower_mark_eV": -13.5, "upper_mark_eV": -12.9}, "Pd 4d": {"electrons_per_atom": 8.9, "centre_eV": -2.58, "lower_mark_eV": -4.7, "upper_mark_eV": -0.6}, "Th 6d": {"electrons_per_atom": 2.4, "centre_eV": null, "lower_mark_eV": null, "upper_mark_eV": -0.9}, "Th 5f": {"electrons_per_atom": 0.6, "centre_eV": -1.53, "lower_mark_eV": -4.0, "upper_mark_eV": -0.2}, "S 3p": {"electrons_per_atom": 4.6, "centre_eV": -2.48, "lower_mark_eV": -4.7, "upper_mark_eV": -0.5}}, "shares_within_0.3_eV_of_the_valence_band_top_percent": {"S 3p": 57, "Pd 4d": 34, "Th 5f": 4, "Th 6d": 2, "the rest": 3}, "shares_within_0.3_eV_of_the_conduction_band_bottom_percent": {"S 3p": 46, "Pd 4d": 32, "Th 5f": 7, "Th 6d": 3, "the rest": 12}, "shares_of_the_highest_filled_state_percent": {"S 3p": 65, "Pd 4d": 24, "Th 5f": 6, "Th 6d": 3, "the rest": 2}, "shares_of_the_lowest_empty_state_percent": {"S 3p": 43, "Pd 4d": 33, "Th 5f": 6, "Th 6d": 3, "the rest": 15}}, "ground_state": {"method": "r²SCAN+rVV10", "program": "our DFT code", "energy_above_hull_meV_per_atom": 17, "magnetic_order": "none"}, "notes_on_the_results": {"notes": ["Part of Th 6d lies far down, among the s bands, which pull its lower mark down to −12.1 eV, and can pull its centre too, which comes out at −3.65 eV, so neither is given as a value.", "The highest energy at which K 3p holds most of the states is −12.98 eV, with no empty range between that and the next filled states."]}, "run_times": {"this_property": ["Our DFT code, r²SCAN+rVV10 single point with density of states (24 atoms, 4×4×4 k-mesh, 8×8×8 k-mesh for the density of states): 37 s on 16 vCPUs (AMD EPYC)."]}}